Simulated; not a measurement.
{"series": "Adsorption of Ti(OMe)4 on α-Al₂O₃(0001)", "what_changes": "how the surface is ended", "about": "These values are gathered from the members' own records, and the series may have further members that aren't given here. A pair of members is compared in the methods that have both. The methods disagree on it if two put it in opposite orders, each by more than any stated margin, and it's otherwise too close to tell if one is within that margin. Signs are counted likewise. A percentage is null where the mean size is within the margin. Agreement between methods doesn't show that they're right.", "quantities": [{"quantity": "adsorption energy, in eV", "methods_and_checks": ["Plane-wave PAW DFT, with one adsorbate in a periodic slab's cell. A learned potential proposed the poses, r²SCAN+rVV10 relaxed the best, and the other functionals took its lowest structure, which they relaxed again on metals and left as it was elsewhere, so another form may be lower in them. Each value is for the lowest structure found in which the adsorbate stays whole, counted from the clean slab and the free adsorbate, and is negative for binding. A member that reacted in every start, or in effect in its lowest structure, is missing. Reactions weren't searched for and no barrier was calculated, so a member with no remark on a lower product may be only metastable too. Members can also differ in their cell, as each one's coverage shows, and unlike surfaces in their slab's thickness and in how fully they're ended."], "members": [{"member": "bare α-Al₂O₃(0001)", "note": "0.7 per nm²; Ti bonded to the surface's O at 2.16 Å; counted from the monomer, though its vapour can be largely dimers; its class is unchecked against measurements", "r²SCAN+rVV10": -5.47, "rev-vdW-DF2": -4.88, "RPBE-D3": -4.6, "HSE06-D3": -5.43, "ωB97M-V": -5.38}, {"member": "fluorinated α-Al₂O₃(0001), with 15.3 bridging F per nm²", "note": "0.7 per nm²; no bond to the surface; counted from the monomer, though its vapour can be largely dimers; its class is unchecked against measurements", "r²SCAN+rVV10": -0.56, "rev-vdW-DF2": -0.44, "RPBE-D3": -0.53, "HSE06-D3": -0.65, "ωB97M-V": -0.59}, {"member": "hydroxylated α-Al₂O₃(0001), with 15.3 bridging OH per nm²", "note": "0.7 per nm²; Ti bonded to the surface's O at 2.24 Å, hydrogen-bonded; counted from the monomer, though its vapour can be largely dimers; its class is unchecked against measurements", "r²SCAN+rVV10": -1.41, "rev-vdW-DF2": -1.18, "RPBE-D3": -1.31, "HSE06-D3": -1.44, "ωB97M-V": -1.4}], "agreement": {"margin": 0.05, "all methods": {"on_each_member's_sign": {"agree": 3, "disagree": 0}, "on_each_pair's_order": {"agree": 3, "disagree": 0}}, "rev-vdW-DF2 against r²SCAN+rVV10": {"on_each_member's_sign": {"agree": 3, "disagree": 0}, "on_each_pair's_order": {"agree": 3, "disagree": 0}, "mean_difference": 0.313, "mean_absolute_difference_as_percent_of_the_mean_size": 12.6, "mean_absolute_difference_in_changes_between_members_as_percent_of_their_mean_size": 9.6}, "RPBE-D3 against r²SCAN+rVV10": {"on_each_member's_sign": {"agree": 3, "disagree": 0}, "on_each_pair's_order": {"agree": 3, "disagree": 0}, "mean_difference": 0.333, "mean_absolute_difference_as_percent_of_the_mean_size": 13.4, "mean_absolute_difference_in_changes_between_members_as_percent_of_their_mean_size": 17.1}, "HSE06-D3 against r²SCAN+rVV10": {"on_each_member's_sign": {"agree": 3, "disagree": 0}, "on_each_pair's_order": {"agree": 3, "disagree": 0}, "mean_difference": -0.0267, "mean_absolute_difference_as_percent_of_the_mean_size": 2.2, "mean_absolute_difference_in_changes_between_members_as_percent_of_their_mean_size": 2.6}, "ωB97M-V against r²SCAN+rVV10": {"on_each_member's_sign": {"agree": 3, "disagree": 0}, "on_each_pair's_order": {"agree": 3, "disagree": 0}, "mean_difference": 0.0233, "mean_absolute_difference_as_percent_of_the_mean_size": 1.7, "mean_absolute_difference_in_changes_between_members_as_percent_of_their_mean_size": 2.4}}}]}